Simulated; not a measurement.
{"formula": "Cm3Re2O10", "space_group": "C2/m", "property": "effective masses", "method": {"name": "r²SCAN without spin–orbit coupling or phonons, as the bare bands' conductivity masses, averaged over each edge's carriers at 300 K", "program": "The DFT code and BoltzTraP2 26.3.1", "known_error": "We have no test on magnets or on bands as narrow as its electrons', whose masses depend strongly on the functional, and whose real carriers often hop as small polarons."}, "notes": ["A carrier's mass is the harmonic mean over directions.", "The distance to the next band is the least at one k-point, among the states within 0.1 eV of the edge.", "The masses are averaged over magnetic domains.", "The moments are held in their order, which a real crystal may have lost at 300 K. Another order, even of nearly the same energy, can halve or double a heavy mass.", "Values are capped at 50 mₑ. A heavier mass is only rough, and the interpolation's noise can make it far too light.", "In reality an actinide's 5f bands are much changed by spin–orbit coupling and by correlation, which are left out, so the figures for any edge that is made of them are only a rough guide.", "The remaining notes are on the crystal's structure and ground state.", "Nearly all the compounds of Cm from which the hull is built are copies of like elements' compounds, so a missing competing phase is likelier than usual.", "r²SCAN can choose the wrong magnetic order, or give one to a crystal that really has none."], "caution": "Some of these results are doubtful; see the notes after them.", "values": {"electron_mass_mₑ": 4.0, "electron_masses_by_direction_mₑ": {"along b": 1.6, "at 3° from a": 10, "at 3° from the normal to the ab plane": "over 50"}, "electron_density_of_states_mass_mₑ": 6.7, "effective_density_of_conduction_states_at_300_K_per_cm3": 4.3e+20, "distance_to_the_next_conduction_band_of_its_spin_eV": 0.3, "hole_mass_mₑ": 2.4, "hole_masses_by_direction_mₑ": {"along b": 0.94, "along a": 6.5, "normal to the ab plane": "over 50"}, "hole_density_of_states_mass_mₑ": 4.3, "effective_density_of_valence_states_at_300_K_per_cm3": 2.3e+20, "distance_to_the_next_valence_band_of_its_spin_eV": 0.77}, "structure": {"cell": {"a": 7.744, "b": 7.657, "c": 7.084, "beta": 114.83}, "sites": [["Cm", "2a", 0, 0, 0], ["Cm", "4h", 0, 0.2563, 0.5], ["Re", "4i", 0.3664, 0, 0.8245], ["O", "4i", 0.0923, 0, 0.7176], ["O", "4i", 0.3327, 0, 0.5295], ["O", "4i", 0.348, 0, 0.0925], ["O", "8j", 0.1348, 0.2587, 0.2157]], "relaxed_in": "r²SCAN", "starting_structure": "a guess, made by putting other elements into another crystal's structure, with its cell estimated from like compounds, by learned potentials and a fit to DFT's volumes"}, "ground_state": {"method": "r²SCAN", "program": "dft", "energy_above_hull_meV_per_atom": 10, "magnetic_order": "antiferromagnetic"}, "notes_on_the_results": {"notes": ["Electrons: 1.56 mₑ along b, 10.4 at 3° from a and 59 at 3° from the normal to the ab plane, with a harmonic mean of 3.98. Their density-of-states mass, with all bands and valleys, is 6.66 mₑ. At the edge's own wavevector, the next band of its spin lies 0.43 eV higher. Among the states within 0.1 eV of the edge, that vertical distance falls to about 0.30 eV.", "Holes: 0.94 mₑ along b, 6.54 along a and 67 normal to the ab plane, with a harmonic mean of 2.43. Their density-of-states mass, with all bands and valleys, is 4.33 mₑ. At the edge's own wavevector, the next band of its spin lies 0.98 eV lower. Among the states within 0.1 eV of the edge, that vertical distance falls to about 0.77 eV.", "The gap of these bands, 0.41 eV, is well under HSE06's, 1.18, but HSE06 can overstate the gaps of such compounds, so either may be the nearer.", "The real crystal may be a metal, without these band edges.", "The magnetic cell is twice as large as the crystal's primitive cell. That folds the bands, so the next band can be the same one, brought from another wavevector.", "The remaining notes are on the crystal's structure and ground state.", "The ground state's band edges weren't searched for again with spin–orbit coupling, so its gap with that may be too wide.", "In r²SCAN, a gap as narrow as this crystal's is often half the real one, or less."]}, "run_times": {"this_property": ["r²SCAN single point with band energies, 6 runs (30 atoms, 5×5×5 k-mesh, spin-polarised): from 66 s (bands at 86 k-points) to 8.7 min (bands at 297 k-points) on 16 vCPUs, summing to 33 min.", "BoltzTraP2, band interpolation and Boltzmann transport (30 atoms, 8 bands, 608 irreducible k-points): 9 s on 4 vCPUs (Intel Xeon).", "Together these used 8.9 vCPU-hours."]}}